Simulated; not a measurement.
{"formula": "RaMg2S3", "space_group": "Immm", "property": "effective masses", "method": {"name": "r²SCAN without spin–orbit coupling or phonons, as the bare bands' conductivity masses, averaged over each edge's carriers at 300 K", "program": "The DFT code and BoltzTraP2 26.3.1", "known_error": "In our tests against HSE06 with spin–orbit coupling, r²SCAN's mean masses were 8% off for the electrons of 12 semiconductors and 13% off for the holes of nine, which were mostly too light."}, "notes": ["A carrier's mass is the harmonic mean over directions.", "The distance to the next band is the least at one k-point, among the states within 0.1 eV of the edge.", "Coordinates of k are in the reciprocal axes of the conventional cell.", "The remaining notes are on the crystal's structure and ground state.", "Nearly all the compounds of Ra from which the hull is built are copies of like elements' compounds, so a missing competing phase is likelier than usual.", "The gap in r²SCAN is typically 20 to 30% too narrow, by our tests."], "values": {"electron_mass_mₑ": 0.46, "electron_masses_by_direction_mₑ": {"along a": 0.34, "along c": 0.52, "along b": 0.6}, "electron_density_of_states_mass_mₑ": 0.46, "effective_density_of_conduction_states_at_300_K_per_cm3": 7.9e+18, "conduction_bottom_at": "zone-boundary point k = (0, 0, 1)", "distance_to_the_next_conduction_band_eV": 0.81, "hole_mass_mₑ": 0.61, "hole_masses_by_direction_mₑ": {"along b": 0.34, "along c": 0.94, "along a": 1.2}, "hole_density_of_states_mass_mₑ": 0.67, "effective_density_of_valence_states_at_300_K_per_cm3": 1.4e+19, "valence_top_at": "Γ", "distance_to_the_next_valence_band_eV": 0.44}, "structure": {"cell": {"a": 4.207, "b": 5.25, "c": 12.996}, "sites": [["Ra", "2a", 0, 0, 0], ["Mg", "4i", 0, 0, 0.3097], ["S", "2c", 0.5, 0.5, 0], ["S", "4j", 0.5, 0, 0.2048]], "relaxed_in": "r²SCAN", "starting_structure": "a guess, made by putting other elements into another crystal's structure, with its cell estimated from like compounds, by learned potentials and a fit to DFT's volumes"}, "ground_state": {"method": "r²SCAN", "program": "dft", "energy_above_hull_meV_per_atom": 9, "magnetic_order": "none"}, "run_times": {"this_property": ["r²SCAN single point with band energies, 4 runs (6 atoms, 72 k-points): from 12 s (bands at 216 k-points) to 14 s (bands at 77 k-points) on 4 vCPUs (Intel Xeon), summing to 51 s.", "r²SCAN single point with band energies, 2 runs (6 atoms, 72 k-points, bands at 320 k-points): 7 to 9 s each on 16 vCPUs (Intel Xeon).", "BoltzTraP2, band interpolation and Boltzmann transport (6 atoms, 3 bands, 551 irreducible k-points): 26 s on 4 vCPUs (AMD EPYC).", "Together these used 9.4 vCPU-minutes."]}}